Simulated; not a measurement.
{"formula": "Ba3Zn4Si2", "space_group": "C2/m", "property": "plasma frequency and Fermi velocity", "method": {"name": "r²SCAN", "program": "The DFT code and BoltzTraP2 26.3.1", "known_error": "In our tests on 28 metals, its plasma frequencies missed the measured ones by 13% in the median and were mostly too high, most of all in the magnets Fe and FeSn, at 1.7 and 2.6 times the measured."}, "notes": ["BoltzTraP2 interpolated the bands from 636 irreducible k-points. The sums over the Fermi surface are at 300 K, without spin–orbit coupling. The plasma frequency is Drude's, unscreened. All electrons are taken to have one mean free path λ, which isn't calculated. Correlations that make electrons heavier are left out.", "These are the figures of the magnetic order that is given, and can change much with that order."], "caution": "The crystal's structure or ground state is in some doubt; see the notes after the results.", "structure": {"cell": {"a": 12.464, "b": 4.342, "c": 9.163, "beta": 96}, "sites": [["Ba", "2a", 0, 0, 0], ["Ba", "4i", 0.3377, 0, 0.3395], ["Zn", "4i", 0.0595, 0, 0.3818], ["Zn", "4i", 0.2791, 0, 0.9341], ["Si", "4i", 0.3867, 0, 0.7201]], "relaxed_in": "r²SCAN", "starting_structure": "a guess, made by putting other elements into a known structure and scaling its cell"}, "values": {"plasma_frequency_eV": 2.67, "rms_fermi_velocity_1e5_m_per_s": 3.9, "resistivity_times_mean_free_path_1e-16_ohm_m2": 31.2, "lowest_plasma_frequency_eV": 1.44, "highest_plasma_frequency_eV": 3.36, "resistivity_times_mean_free_path_along_best_axis_1e-16_ohm_m2": 22.8, "resistivity_times_mean_free_path_along_worst_axis_1e-16_ohm_m2": 69.0, "spin_polarisation_of_current_percent": -4}, "ground_state": {"method": "r²SCAN", "program": "dft", "energy_above_hull_meV_per_atom": 30, "magnetic_order": "ferromagnetic", "kind_of_order_is_decided_in_this_method": false}, "notes_on_the_results": {"notes": ["The plasma frequency is 3.36 eV at 18° from [10−1], 2.84 along b and 1.44 along [101], with a root mean square of 2.67.", "The resistivity times λ is 22.8 × 10⁻¹⁶ Ω m² at 18° from [10−1], 26.5 along b and 69.0 along [101], with a harmonic mean of 31.2.", "The mean plasma frequency is 1.85 eV for the majority spin and 1.93 eV for the minority spin, which add in squares. In these sums the two spins have 0.24 and 0.26 states per eV and atom, with root-mean-square velocities of 3.89 and 3.91 × 10⁵ m/s. With one relaxation time, the current's spin polarisation is 4%, in favour of the minority spin.", "The remaining notes are on the crystal's structure and ground state.", "The magnetic order is undecided, since the lowest states are too close to rank with confidence. DFT often gives a metal weak moments that the real one lacks, so this one's may not be real."]}, "run_times": {"this_property": ["r²SCAN single point with band energies, 5 runs (9 atoms, 384 k-points, spin-polarised): from 41 s (bands at 320 k-points) to 72 s (bands at 636 k-points) on 16 vCPUs (Intel Xeon), summing to 4.3 min.", "BoltzTraP2, band interpolation and Boltzmann transport, 3 runs (9 atoms): from 5 s (12 bands, 104 irreducible k-points) to 6 s (12 bands, 636 irreducible k-points) on 4 vCPUs (AMD EPYC), summing to 17 s.", "Together these used 70 vCPU-minutes."]}}